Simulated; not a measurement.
{"series": "Diffusion of Ca along grain boundaries of Ru (hcp)", "what_changes": "the boundary", "about": "These values are gathered from the members' own records, and the series may have further members that aren't given here. A pair of members is compared in the methods that have both. The methods disagree on it if two put it in opposite orders, each by more than any stated margin, and it's otherwise too close to tell if one is within that margin. Signs are counted likewise. A percentage is null where the mean size is within the margin. Agreement between methods doesn't show that they're right.", "quantities": [{"quantity": "activation energy in the easiest direction, in eV", "methods_and_checks": ["r²SCAN forms and saddles in the DFT code, from a learned potential's search, with the other methods as single points on those structures, scaled to their own lattices. They're at 0 K, with one defect in a small periodic cell. Each activation energy counts from the lowest state in its own cell, so a boundary that binds the mover can have a higher one than the crystal and still carry more. H, B, C, N and O were made to travel only as interstitials. This sort missed its lab check, of activation energies in metals. Differences between guests in one metal were off by 0.41 eV, or 148% of their measured size. Differences between metals' self-diffusion were off by 0.50 eV, or 54% of their measured size. Most guests' measurements are of the triple product, which includes segregation, and were compared with the route's top over the guest in the perfect crystal. The median of three of our higher-energy boundaries stood for a polycrystal. Each was taken in its easiest direction, though a real polycrystal needs the harder ones too."], "members": [{"member": "(10-11)[1-210] symmetric tilt boundary", "r²SCAN": 3.4, "PBEsol": 3.63, "RPBE": 3.18}, {"member": "(11-22)[1-100] symmetric tilt boundary", "r²SCAN": 3.57, "PBEsol": 3.75, "RPBE": 3.33}, {"member": "(10-12)[1-210] symmetric tilt boundary", "r²SCAN": 3.41, "PBEsol": 3.62, "RPBE": 3.18}, {"member": "(11-21)[1-100] symmetric tilt boundary", "r²SCAN": 3.13, "PBEsol": 3.33, "RPBE": 2.9}, {"member": "Σ7 (21-30)[0001] symmetric tilt boundary", "note": "For Ca in place of Ru, with one Ru vacancy, at the boundary: in this narrow cell it can travel through its periodic image, by a closed row of displaced atoms or by leaving a part of itself behind, which is no lone defect's route. Such forms, and the hops whose proposed paths do so, were set aside. For Ca as an interstitial, or on a site beside an interstitial Ru atom, at the boundary: in this narrow cell it can travel through its periodic image, by a closed row of displaced atoms or by leaving a part of itself behind, which is no lone defect's route. Such forms, and the hops whose proposed paths do so, were set aside. ", "r²SCAN": 4.1, "PBEsol": 4.32, "RPBE": 3.91}], "agreement": {"margin": 0.05, "all methods": {"on_each_member's_sign": {"agree": 5, "disagree": 0}, "on_each_pair's_order": {"agree": 9, "disagree": 0, "too_close_to_tell": 1}}, "PBEsol against r²SCAN": {"on_each_member's_sign": {"agree": 5, "disagree": 0}, "on_each_pair's_order": {"agree": 9, "disagree": 0, "too_close_to_tell": 1}, "mean_difference": 0.208, "mean_absolute_difference_as_percent_of_the_mean_size": 5.9, "mean_absolute_difference_in_changes_between_members_as_percent_of_their_mean_size": 5.7}, "RPBE against r²SCAN": {"on_each_member's_sign": {"agree": 5, "disagree": 0}, "on_each_pair's_order": {"agree": 9, "disagree": 0, "too_close_to_tell": 1}, "mean_difference": -0.222, "mean_absolute_difference_as_percent_of_the_mean_size": 6.3, "mean_absolute_difference_in_changes_between_members_as_percent_of_their_mean_size": 5.2}}}, {"quantity": "segregation energy of the lowest state, in eV (negative where it's bound)", "methods_and_checks": ["r²SCAN forms and saddles in the DFT code, from a learned potential's search, with the other methods as single points on those structures, scaled to their own lattices. They're at 0 K, with one defect in a small periodic cell. Each activation energy counts from the lowest state in its own cell, so a boundary that binds the mover can have a higher one than the crystal and still carry more. H, B, C, N and O were made to travel only as interstitials. This sort missed its lab check, of activation energies in metals. Differences between guests in one metal were off by 0.41 eV, or 148% of their measured size. Differences between metals' self-diffusion were off by 0.50 eV, or 54% of their measured size. Most guests' measurements are of the triple product, which includes segregation, and were compared with the route's top over the guest in the perfect crystal. The median of three of our higher-energy boundaries stood for a polycrystal. Each was taken in its easiest direction, though a real polycrystal needs the harder ones too."], "members": [{"member": "(10-11)[1-210] symmetric tilt boundary", "r²SCAN": -0.7, "PBEsol": -0.71, "RPBE": -0.68}, {"member": "(11-22)[1-100] symmetric tilt boundary"}, {"member": "(10-12)[1-210] symmetric tilt boundary", "r²SCAN": -1.43, "PBEsol": -1.43, "RPBE": -1.38}, {"member": "(11-21)[1-100] symmetric tilt boundary"}, {"member": "Σ7 (21-30)[0001] symmetric tilt boundary", "note": "For Ca in place of Ru, with one Ru vacancy, at the boundary: in this narrow cell it can travel through its periodic image, by a closed row of displaced atoms or by leaving a part of itself behind, which is no lone defect's route. Such forms, and the hops whose proposed paths do so, were set aside. For Ca as an interstitial, or on a site beside an interstitial Ru atom, at the boundary: in this narrow cell it can travel through its periodic image, by a closed row of displaced atoms or by leaving a part of itself behind, which is no lone defect's route. Such forms, and the hops whose proposed paths do so, were set aside. ", "r²SCAN": -3.21, "PBEsol": -3.2, "RPBE": -3.06}]}, {"quantity": "activation energy in the easiest direction less the perfect crystal's, in eV", "methods_and_checks": ["r²SCAN forms and saddles in the DFT code, from a learned potential's search, with the other methods as single points on those structures, scaled to their own lattices. They're at 0 K, with one defect in a small periodic cell. Each activation energy counts from the lowest state in its own cell, so a boundary that binds the mover can have a higher one than the crystal and still carry more. H, B, C, N and O were made to travel only as interstitials. This sort missed its lab check, of activation energies in metals. Differences between guests in one metal were off by 0.41 eV, or 148% of their measured size. Differences between metals' self-diffusion were off by 0.50 eV, or 54% of their measured size. Most guests' measurements are of the triple product, which includes segregation, and were compared with the route's top over the guest in the perfect crystal. The median of three of our higher-energy boundaries stood for a polycrystal. Each was taken in its easiest direction, though a real polycrystal needs the harder ones too."], "members": [{"member": "(10-11)[1-210] symmetric tilt boundary", "r²SCAN": -0.93, "PBEsol": -0.99, "RPBE": -0.83}, {"member": "(11-22)[1-100] symmetric tilt boundary", "PBEsol": -0.87, "RPBE": -0.69}, {"member": "(10-12)[1-210] symmetric tilt boundary", "r²SCAN": -0.92, "PBEsol": -1.0}, {"member": "(11-21)[1-100] symmetric tilt boundary", "r²SCAN": -1.21, "PBEsol": -1.29, "RPBE": -1.12}, {"member": "Σ7 (21-30)[0001] symmetric tilt boundary", "note": "For Ca in place of Ru, with one Ru vacancy, at the boundary: in this narrow cell it can travel through its periodic image, by a closed row of displaced atoms or by leaving a part of itself behind, which is no lone defect's route. Such forms, and the hops whose proposed paths do so, were set aside. For Ca as an interstitial, or on a site beside an interstitial Ru atom, at the boundary: in this narrow cell it can travel through its periodic image, by a closed row of displaced atoms or by leaving a part of itself behind, which is no lone defect's route. Such forms, and the hops whose proposed paths do so, were set aside. ", "r²SCAN": -0.23, "PBEsol": -0.31, "RPBE": -0.11}]}, {"quantity": "activation energy of that mover's dilute flux in the easiest direction less the perfect crystal's, in eV (with the segregation energy counted)", "methods_and_checks": ["r²SCAN forms and saddles in the DFT code, from a learned potential's search, with the other methods as single points on those structures, scaled to their own lattices. They're at 0 K, with one defect in a small periodic cell. Each activation energy counts from the lowest state in its own cell, so a boundary that binds the mover can have a higher one than the crystal and still carry more. H, B, C, N and O were made to travel only as interstitials. This sort missed its lab check, of activation energies in metals. Differences between guests in one metal were off by 0.41 eV, or 148% of their measured size. Differences between metals' self-diffusion were off by 0.50 eV, or 54% of their measured size. Most guests' measurements are of the triple product, which includes segregation, and were compared with the route's top over the guest in the perfect crystal. The median of three of our higher-energy boundaries stood for a polycrystal. Each was taken in its easiest direction, though a real polycrystal needs the harder ones too."], "members": [{"member": "(10-11)[1-210] symmetric tilt boundary", "r²SCAN": -1.63, "PBEsol": -1.71, "RPBE": -1.51}, {"member": "(11-22)[1-100] symmetric tilt boundary", "r²SCAN": -1.56, "PBEsol": -1.67, "RPBE": -1.46}, {"member": "(10-12)[1-210] symmetric tilt boundary", "r²SCAN": -2.36, "PBEsol": -2.43, "RPBE": -2.22}, {"member": "(11-21)[1-100] symmetric tilt boundary", "r²SCAN": -2.03, "PBEsol": -2.14, "RPBE": -1.89}, {"member": "Σ7 (21-30)[0001] symmetric tilt boundary", "note": "For Ca in place of Ru, with one Ru vacancy, at the boundary: in this narrow cell it can travel through its periodic image, by a closed row of displaced atoms or by leaving a part of itself behind, which is no lone defect's route. Such forms, and the hops whose proposed paths do so, were set aside. For Ca as an interstitial, or on a site beside an interstitial Ru atom, at the boundary: in this narrow cell it can travel through its periodic image, by a closed row of displaced atoms or by leaving a part of itself behind, which is no lone defect's route. Such forms, and the hops whose proposed paths do so, were set aside. ", "r²SCAN": -3.44, "PBEsol": -3.5, "RPBE": -3.17}], "agreement": {"margin": 0.05, "all methods": {"on_each_member's_sign": {"agree": 5, "disagree": 0}, "on_each_pair's_order": {"agree": 9, "disagree": 0, "too_close_to_tell": 1}}, "PBEsol against r²SCAN": {"on_each_member's_sign": {"agree": 5, "disagree": 0}, "on_each_pair's_order": {"agree": 9, "disagree": 0, "too_close_to_tell": 1}, "mean_difference": -0.086, "mean_absolute_difference_as_percent_of_the_mean_size": 3.9, "mean_absolute_difference_in_changes_between_members_as_percent_of_their_mean_size": 3.1}, "RPBE against r²SCAN": {"on_each_member's_sign": {"agree": 5, "disagree": 0}, "on_each_pair's_order": {"agree": 9, "disagree": 0, "too_close_to_tell": 1}, "mean_difference": 0.154, "mean_absolute_difference_as_percent_of_the_mean_size": 7.0, "mean_absolute_difference_in_changes_between_members_as_percent_of_their_mean_size": 8.0}}}]}